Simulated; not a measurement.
{"formula": "BiO(NO3)", "space_group": "Pcca", "property": "infrared spectrum", "method": {"name": "r²SCAN+rVV10, from the harmonic vibrations at Γ and the Born charges, with the response to a field in r²SCAN", "program": "dft", "known_error": "In our tests of r²SCAN on 200 measured infrared and Raman lines of 41 crystals, half of the frequencies were within 1.6% and nine in ten within 7%, soft ones worst, but no intensity was compared with a measurement."}, "notes": ["By symmetry, the optical modes are 7Ag + 10B1g + 8B2g + 11B3g, seen in Raman spectra alone; 9B1u + 7B2u + 10B3u, seen in infrared spectra alone; and 7Au, seen in neither.", "Only a few kinds of bond are examined in naming a mode's motion, so it may also stretch others.", "The lines are at their harmonic, transverse frequencies. Stability away from Γ wasn't calculated. Intensities are areas, averaged over directions and for a mole of the formula as it's written. A relative one has the largest as 100, and is null where symmetry forbids the line. Brackets give the direction of the field that is absorbed. Only the main shares of the kinetic energy are given.", "The values leave out spin–orbit coupling.", "The remaining notes are on the crystal's structure and ground state.", "Without spin–orbit coupling, a wide gap in r²SCAN+rVV10 of an oxide of Bi is typically within about 10% of the measured edge of absorption.", "With spin–orbit coupling a gap in r²SCAN+rVV10 is usually too narrow, so it needn't be nearer the real one than the gap without."], "values": {"infrared_active_lines": 26, "strongest_line_cm-1": 1559, "its_intensity_km_per_mol": 1563, "total_intensity_km_per_mol": 6038, "highest_polar_longitudinal_frequency_cm-1": 1639, "lines": [{"frequency_cm-1": 45, "symmetry": "B3u (∥ a)", "relative_intensity": 2, "raman_active": false, "kinetic_energy": "O 79%"}, {"frequency_cm-1": 48, "symmetry": "B3g", "relative_intensity": null, "raman_active": true, "kinetic_energy": "Bi 62%, O 33%"}, {"frequency_cm-1": 58, "symmetry": "B1g", "relative_intensity": null, "raman_active": true, "kinetic_energy": "O 57%, Bi 37%"}, {"frequency_cm-1": 63, "symmetry": "B1u (∥ c)", "relative_intensity": 2, "raman_active": false, "kinetic_energy": "O 97%", "motion": "turns NO₃ groups"}, {"frequency_cm-1": 66, "symmetry": "B3u (∥ a)", "relative_intensity": 2, "raman_active": false, "kinetic_energy": "Bi 63%, O 33%"}, {"frequency_cm-1": 72, "symmetry": "B3g", "relative_intensity": null, "raman_active": true, "kinetic_energy": "Bi 55%, O 39%"}, {"frequency_cm-1": 79, "symmetry": "B3u (∥ a)", "relative_intensity": 0, "raman_active": false, "kinetic_energy": "O 61%, Bi 32%"}, {"frequency_cm-1": 80, "symmetry": "B1g", "relative_intensity": null, "raman_active": true, "kinetic_energy": "Bi 63%, O 35%"}, {"frequency_cm-1": 86, "symmetry": "B3g", "relative_intensity": null, "raman_active": true, "kinetic_energy": "Bi 79%, O 19%"}, {"frequency_cm-1": 89, "symmetry": "B2g", "relative_intensity": null, "raman_active": true, "kinetic_energy": "Bi 98%"}, {"frequency_cm-1": 91, "symmetry": "B1u (∥ c)", "relative_intensity": 11, "raman_active": false, "kinetic_energy": "O 62%, Bi 23%, N 15%", "motion": "shifts NO₃ groups"}, {"frequency_cm-1": 92, "symmetry": "Au", "relative_intensity": null, "raman_active": false, "kinetic_energy": "Bi 100%"}, {"frequency_cm-1": 102, "symmetry": "B3u (∥ a)", "relative_intensity": 14, "raman_active": false, "kinetic_energy": "O 77%"}, {"frequency_cm-1": 110, "symmetry": "B3g", "relative_intensity": null, "raman_active": true, "kinetic_energy": "O 90%"}, {"frequency_cm-1": 136, "symmetry": "B2u (∥ b)", "relative_intensity": 9, "raman_active": false, "kinetic_energy": "O 62%, Bi 23%", "motion": "shifts NO₃ groups"}, {"frequency_cm-1": 138, "symmetry": "Ag", "relative_intensity": null, "raman_active": true, "kinetic_energy": "Bi 73%, O 21%"}, {"frequency_cm-1": 149, "symmetry": "B2g", "relative_intensity": null, "raman_active": true, "kinetic_energy": "O 80%, N 19%", "motion": "shifts NO₃ groups"}, {"frequency_cm-1": 154, "symmetry": "Au", "relative_intensity": null, "raman_active": false, "kinetic_energy": "O 82%, N 18%", "motion": "shifts NO₃ groups"}, {"frequency_cm-1": 157, "symmetry": "B1u (∥ c)", "relative_intensity": 2, "raman_active": false, "kinetic_energy": "Bi 89%"}, {"frequency_cm-1": 160, "symmetry": "B3g", "relative_intensity": null, "raman_active": true, "kinetic_energy": "O 83%, N 15%", "motion": "shifts NO₃ groups"}, {"frequency_cm-1": 161, "symmetry": "B1g", "relative_intensity": null, "raman_active": true, "kinetic_energy": "Bi 84%"}, {"frequency_cm-1": 170, "symmetry": "B1g", "relative_intensity": null, "raman_active": true, "kinetic_energy": "O 77%", "motion": "shifts NO₃ groups"}, {"frequency_cm-1": 175, "symmetry": "B3u (∥ a)", "relative_intensity": 16, "raman_active": false, "kinetic_energy": "O 90%", "motion": "stretches Bi–O"}, {"frequency_cm-1": 179, "symmetry": "B1u (∥ c)", "relative_intensity": 11, "raman_active": false, "kinetic_energy": "O 82%", "motion": "stretches Bi–O"}, {"frequency_cm-1": 187, "symmetry": "B1g", "relative_intensity": null, "raman_active": true, "kinetic_energy": "O 77%, N 16%", "motion": "shifts NO₃ groups"}, {"frequency_cm-1": 197, "symmetry": "B1u (∥ c)", "relative_intensity": 6, "raman_active": false, "kinetic_energy": "O 86%"}, {"frequency_cm-1": 201, "symmetry": "B3g", "relative_intensity": null, "raman_active": true, "kinetic_energy": "O 94%", "motion": "turns NO₃ groups"}, {"frequency_cm-1": 204, "symmetry": "Ag", "relative_intensity": null, "raman_active": true, "kinetic_energy": "O 65%, Bi 20%", "motion": "shifts NO₃ groups"}, {"frequency_cm-1": 212, "symmetry": "B3u (∥ a)", "relative_intensity": 9, "raman_active": false, "kinetic_energy": "O 95%", "motion": "stretches Bi–O"}, {"frequency_cm-1": 226, "symmetry": "B1g", "relative_intensity": null, "raman_active": true, "kinetic_energy": "O 97%", "motion": "turns NO₃ groups"}, {"frequency_cm-1": 229, "symmetry": "B2u (∥ b)", "relative_intensity": 0, "raman_active": false, "kinetic_energy": "O 100%", "motion": "turns NO₃ groups"}, {"frequency_cm-1": 234, "symmetry": "B2g", "relative_intensity": null, "raman_active": true, "kinetic_energy": "O 98%", "motion": "turns NO₃ groups"}, {"frequency_cm-1": 235, "symmetry": "B2u (∥ b)", "relative_intensity": 0, "raman_active": false, "kinetic_energy": "O 99%", "motion": "stretches Bi–O"}, {"frequency_cm-1": 238, "symmetry": "Ag", "relative_intensity": null, "raman_active": true, "kinetic_energy": "O 100%", "motion": "turns NO₃ groups"}, {"frequency_cm-1": 239, "symmetry": "Au", "relative_intensity": null, "raman_active": false, "kinetic_energy": "O 97%", "motion": "turns NO₃ groups"}, {"frequency_cm-1": 264, "symmetry": "Ag", "relative_intensity": null, "raman_active": true, "kinetic_energy": "O 92%", "motion": "stretches Bi–O"}, {"frequency_cm-1": 265, "symmetry": "B1u (∥ c)", "relative_intensity": 27, "raman_active": false, "kinetic_energy": "O 95%", "motion": "stretches Bi–O"}, {"frequency_cm-1": 276, "symmetry": "B3g", "relative_intensity": null, "raman_active": true, "kinetic_energy": "O 98%", "motion": "stretches Bi–O"}, {"frequency_cm-1": 339, "symmetry": "B3u (∥ a)", "relative_intensity": 14, "raman_active": false, "kinetic_energy": "O 98%", "motion": "stretches Bi–O"}, {"frequency_cm-1": 368, "symmetry": "B2g", "relative_intensity": null, "raman_active": true, "kinetic_energy": "O 100%", "motion": "stretches Bi–O"}, {"frequency_cm-1": 404, "symmetry": "B1g", "relative_intensity": null, "raman_active": true, "kinetic_energy": "O 99%", "motion": "stretches Bi–O"}, {"frequency_cm-1": 423, "symmetry": "B3g", "relative_intensity": null, "raman_active": true, "kinetic_energy": "O 100%", "motion": "stretches Bi–O"}, {"frequency_cm-1": 478, "symmetry": "B2u (∥ b)", "relative_intensity": 20, "raman_active": false, "kinetic_energy": "O 95%", "motion": "stretches Bi–O"}, {"frequency_cm-1": 489, "symmetry": "Au", "relative_intensity": null, "raman_active": false, "kinetic_energy": "O 100%", "motion": "stretches Bi–O"}, {"frequency_cm-1": 507, "symmetry": "B2g", "relative_intensity": null, "raman_active": true, "kinetic_energy": "O 100%", "motion": "stretches Bi–O"}, {"frequency_cm-1": 685, "symmetry": "Ag", "relative_intensity": null, "raman_active": true, "kinetic_energy": "O 91%", "motion": "bends NO₃ groups"}, {"frequency_cm-1": 685, "symmetry": "B2g", "relative_intensity": null, "raman_active": true, "kinetic_energy": "O 90%", "motion": "bends NO₃ groups"}, {"frequency_cm-1": 685, "symmetry": "Au", "relative_intensity": null, "raman_active": false, "kinetic_energy": "O 90%", "motion": "bends NO₃ groups"}, {"frequency_cm-1": 690, "symmetry": "B2u (∥ b)", "relative_intensity": 0, "raman_active": false, "kinetic_energy": "O 91%", "motion": "bends NO₃ groups"}, {"frequency_cm-1": 704, "symmetry": "B3u (∥ a)", "relative_intensity": 1, "raman_active": false, "kinetic_energy": "O 96%", "motion": "bends NO₃ groups"}, {"frequency_cm-1": 706, "symmetry": "B3g", "relative_intensity": null, "raman_active": true, "kinetic_energy": "O 96%", "motion": "bends NO₃ groups"}, {"frequency_cm-1": 709, "symmetry": "B1u (∥ c)", "relative_intensity": 1, "raman_active": false, "kinetic_energy": "O 96%", "motion": "bends NO₃ groups"}, {"frequency_cm-1": 711, "symmetry": "B1g", "relative_intensity": null, "raman_active": true, "kinetic_energy": "O 96%", "motion": "bends NO₃ groups"}, {"frequency_cm-1": 800, "symmetry": "B3g", "relative_intensity": null, "raman_active": true, "kinetic_energy": "N 76%, O 24%", "motion": "bends NO₃ groups"}, {"frequency_cm-1": 800, "symmetry": "B1g", "relative_intensity": null, "raman_active": true, "kinetic_energy": "N 75%, O 24%", "motion": "bends NO₃ groups"}, {"frequency_cm-1": 800, "symmetry": "B3u (∥ a)", "relative_intensity": 0, "raman_active": false, "kinetic_energy": "N 76%, O 24%", "motion": "bends NO₃ groups"}, {"frequency_cm-1": 800, "symmetry": "B1u (∥ c)", "relative_intensity": 0, "raman_active": false, "kinetic_energy": "N 76%, O 24%", "motion": "bends NO₃ groups"}, {"frequency_cm-1": 1043, "symmetry": "B2g", "relative_intensity": null, "raman_active": true, "kinetic_energy": "O 94%", "motion": "stretches N–O"}, {"frequency_cm-1": 1043, "symmetry": "Au", "relative_intensity": null, "raman_active": false, "kinetic_energy": "O 94%", "motion": "stretches N–O"}, {"frequency_cm-1": 1045, "symmetry": "B2u (∥ b)", "relative_intensity": 16, "raman_active": false, "kinetic_energy": "O 94%", "motion": "stretches N–O"}, {"frequency_cm-1": 1058, "symmetry": "Ag", "relative_intensity": null, "raman_active": true, "kinetic_energy": "O 96%", "motion": "stretches N–O symmetrically"}, {"frequency_cm-1": 1172, "symmetry": "B1g", "relative_intensity": null, "raman_active": true, "kinetic_energy": "N 75%, O 25%", "motion": "stretches N–O antisymmetrically"}, {"frequency_cm-1": 1173, "symmetry": "B1u (∥ c)", "relative_intensity": 61, "raman_active": false, "kinetic_energy": "N 75%, O 25%", "motion": "stretches N–O antisymmetrically"}, {"frequency_cm-1": 1175, "symmetry": "B3g", "relative_intensity": null, "raman_active": true, "kinetic_energy": "N 75%, O 25%", "motion": "stretches N–O antisymmetrically"}, {"frequency_cm-1": 1175, "symmetry": "B3u (∥ a)", "relative_intensity": 60, "raman_active": false, "kinetic_energy": "N 75%, O 24%", "motion": "stretches N–O antisymmetrically"}, {"frequency_cm-1": 1553, "symmetry": "Au", "relative_intensity": null, "raman_active": false, "kinetic_energy": "N 63%, O 37%", "motion": "stretches N–O antisymmetrically"}, {"frequency_cm-1": 1555, "symmetry": "B2g", "relative_intensity": null, "raman_active": true, "kinetic_energy": "N 63%, O 37%", "motion": "stretches N–O antisymmetrically"}, {"frequency_cm-1": 1559, "symmetry": "B2u (∥ b)", "relative_intensity": 100, "raman_active": false, "kinetic_energy": "N 64%, O 36%", "motion": "stretches N–O antisymmetrically"}, {"frequency_cm-1": 1619, "symmetry": "Ag", "relative_intensity": null, "raman_active": true, "kinetic_energy": "N 65%, O 35%", "motion": "stretches N–O antisymmetrically"}]}, "structure": {"cell": {"a": 5.63, "b": 9.223, "c": 5.646}, "sites": [["Bi", "4c", 0, 0.1321, 0.25], ["N", "4c", 0, 0.6366, 0.25], ["O", "4c", 0, 0.5067, 0.25], ["O", "4d", 0.25, 0, 0.0141], ["O", "8f", 0.1351, 0.2896, 0.8878]], "relaxed_in": "r²SCAN+rVV10", "starting_structure": "a guess, made by putting other elements into another crystal's structure, and relaxing or resizing it with learned potentials"}, "ground_state": {"method": "r²SCAN+rVV10", "program": "dft", "energy_above_hull_meV_per_atom": 0, "magnetic_order": "none"}, "notes_on_the_results": {"notes": ["The Born charges, as means over directions and each element's atoms, are 4.67 for Bi, 2.59 for N and −1.82 for O. A line's dipole needn't follow from the mean Born charges, since their principal values run from −0.37 to 4.15 for N and from −3.25 to 0.02 for O."]}, "run_times": {"this_property": ["r²SCAN+rVV10 finite-difference Γ-point phonons with their ground state (24 atoms, 36 k-points): 50 s on 16 vCPUs (AMD EPYC).", "r²SCAN DFPT permittivity and Born charges with their ground state (24 atoms, 36 k-points, further k-points of its own for the field's response): 15 s on 16 vCPUs (AMD EPYC).", "Together these used 17 vCPU-minutes."]}}